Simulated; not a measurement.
{"formula": "Fr2SnSeS2", "space_group": "C2/m", "property": "relaxed structure and formation energy", "method": {"name": "r²SCAN+rVV10", "program": "dft", "known_error": "On compounds with a large volume per atom in our tests, it missed measured formation enthalpies by 0.06 eV per atom and volumes by 1.7% on average."}, "notes": ["A learned potential took the relaxation's first steps, and DFT finished it. No distortion of lower symmetry was looked for, except any that an order of spins or orbitals brings, so the crystal may be unstable against one.", "The values with spin–orbit coupling rest on a further run, with no atom moved. All the others leave it out.", "The hull is built from a list of measured and predicted phases of these elements, in the same method. Most of those were relaxed by a learned potential and then loosely by DFT, which in a few left the potential's cell as it was.", "A label such as Fr1 counts that element's sites, in the structure's order.", "Our list of phases has no other structure of this formula, so none was compared.", "Nearly all the compounds of Fr from which the hull is built are copies of like elements' compounds, so a missing competing phase is likelier than usual.", "Francium has no stable isotope, so this crystal is radioactive.", "The gap in r²SCAN+rVV10 is typically 20 to 30% too narrow, by our tests."], "values": {"formation_energy_eV_per_atom": -1.103, "energy_above_hull_meV_per_atom": 0, "band_gap_eV": 2.36, "gap_is_direct": false, "least_direct_gap_eV": 2.4, "density_g_per_cm3": 5.12, "volume_Å3_per_atom": 38.27, "magnetic_order": "none", "formation_energy_with_spin_orbit_eV_per_atom": -1.103, "band_gap_with_spin_orbit_eV": 2.32, "least_direct_gap_with_spin_orbit_eV": 2.35, "dimensions_of_bonding": 3, "is_polar": false, "nearest_neighbours_Å": {"Sn–S": 2.34, "Sn–Se": 2.47, "Fr–S": 3.46}, "neighbours": {"Fr1": "4 S (1 at 3.46, 1 at 3.59 and 2 at 3.75 Å) and 3 Se (2 at 3.75 and 1 at 3.76 Å) [distorted FrS₄Se₃ pentagonal bipyramid]", "Fr2": "5 S (1 at 3.59, 2 at 3.76 and 2 at 3.99 Å) and 2 Se at 3.72 and 3.74 Å [2 more S at 4.64 Å]", "Sn": "3 S (1 at 2.34 and 2 at 2.49 Å) and 1 Se at 2.47 Å [SnS₃Se tetrahedron, angles 93 to 119°]", "Se": "1 Sn at 2.47 Å and 5 Fr at 3.72 to 3.76 Å", "S1": "2 Sn at 2.49 Å (87° apart) and 4 Fr (2 at 3.75 and 2 at 3.99 Å)", "S2": "1 Sn at 2.34 Å and 5 Fr (1 at 3.46, 2 at 3.59 and 2 at 3.76 Å)"}, "shortest_distances_of_other_pairs_Å": {"Sn–Sn": 3.41}, "lowest_mixture_of_other_formulas": [{"formula": "Fr2SnS3", "space_group": "C2/m", "share_of_atoms": 0.5, "formation_energy_eV_per_atom": -1.114, "structure_is_by_analogy": true}, {"formula": "Fr2SnSe2S", "space_group": "C2/m", "share_of_atoms": 0.5, "formation_energy_eV_per_atom": -1.085, "structure_is_by_analogy": true}], "energy_above_that_mixture_meV_per_atom": -3}, "structure": {"cell": {"a": 14.422, "b": 7.433, "c": 10.44, "beta": 124.84}, "sites": [["Fr", "4i", 0.0762, 0, 0.3577], ["Fr", "4i", 0.2914, 0, 0.169], ["Sn", "4i", 0.382, 0, 0.8133], ["Se", "4i", 0.393, 0, 0.5862], ["S", "4g", 0, 0.2562, 0], ["S", "4i", 0.204, 0, 0.7706]], "relaxed_in": "r²SCAN+rVV10", "before_relaxation": {"source": "a guess, made by putting other elements into another crystal's structure, with its cell estimated from like compounds, by learned potentials and a fit to DFT's volumes", "space_group": "C2/m", "cell": {"a": 14.808, "b": 7.482, "c": 10.636, "beta": 125.84}, "sites": [["Fr", "4i", 0.0768, 0, 0.3621], ["Fr", "4i", 0.2931, 0, 0.1723], ["Sn", "4i", 0.38, 0, 0.8135], ["Se", "4i", 0.389, 0, 0.5852], ["S", "4g", 0, 0.2536, 0], ["S", "4i", 0.2042, 0, 0.7737]]}}, "notes_on_the_results": {"notes": ["Through its 1 Se and 3 S, Sn shares an edge with 1 Sn. That count leaves out Fr.", "The formation energy is relative to bcc Fr (a calculated form, as the solid has never been made), grey Sn, trigonal Se and orthorhombic S₈.", "The relaxed crystal is itself among the listed phases, one built by analogy with a form of Cs₂SnSeS₂.", "No moments survive from a start with parallel spins.", "The band gap is indirect, from the zone-boundary point k = (1, 0, 0) to Γ. The least direct gap lies at Γ. Here k is in the reciprocal axes of the conventional cell."]}, "run_times": {"relaxation_and_ground_state": ["The learned potential PET-MAD, first guess at the structure, which DFT may not use (12 atoms): 15 s on 4 vCPUs (AMD EPYC).", "r²SCAN+rVV10 single point, 2 runs (12 atoms): 69 s (16 k-points) and 3.0 min (24 k-points, spin-polarised) on 4 vCPUs (Intel Xeon).", "r²SCAN+rVV10 relaxation, 2 runs (12 atoms): 54 s (96 k-points, 2 steps) and 72 s (24 k-points, 9 steps) on 16 vCPUs.", "r²SCAN+rVV10 single point with band energies (12 atoms, 24 k-points, bands at 65 k-points): 13 s on 16 vCPUs (AMD EPYC).", "r²SCAN+rVV10 single point with band energies (12 atoms, 24 k-points, bands at 10 k-points): 78 s on 4 vCPUs (Intel Xeon).", "r²SCAN+rVV10+SOC single point with band energies (12 atoms, 16 k-points, bands at 9 k-points): 54 s on 16 vCPUs (AMD EPYC).", "Together these used 74 vCPU-minutes."]}}